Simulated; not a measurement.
{"formula": "FrRbS2", "space_group": "Imm2", "property": "effective masses", "method": {"name": "r²SCAN+rVV10 without spin–orbit coupling or phonons, as the bare bands' conductivity masses, averaged over each edge's carriers at 300 K", "program": "The DFT code and BoltzTraP2 26.3.1", "known_error": "In our tests against HSE06 with spin–orbit coupling, r²SCAN's mean masses were 8% off for the electrons of 12 semiconductors and 13% off for the holes of nine, which were mostly too light."}, "notes": ["A carrier's mass is the harmonic mean over directions.", "The distance to the next band is the least at one k-point, among the states within 0.1 eV of the edge.", "Spin–orbit coupling on its heavy atoms can change the masses markedly.", "Coordinates of k are in the reciprocal axes of the conventional cell.", "The remaining notes are on the crystal's structure and ground state.", "Nearly all the compounds of Fr from which the hull is built are copies of like elements' compounds, so a missing competing phase is likelier than usual.", "The gap in r²SCAN+rVV10 is typically 20 to 30% too narrow, by our tests."], "values": {"electron_mass_mₑ": 0.62, "electron_masses_by_direction_mₑ": {"along b": 0.59, "along a": 0.62, "along c": 0.66}, "electron_density_of_states_mass_mₑ": 0.96, "effective_density_of_conduction_states_at_300_K_per_cm3": 2.4e+19, "conduction_bottom_at": "near k = (0, 0.41, 0)", "distance_to_the_next_conduction_band_eV": 1.44, "hole_mass_mₑ": 1.9, "hole_masses_by_direction_mₑ": {"along b": 1.1, "along c": 2.4, "along a": 3.6}, "hole_density_of_states_mass_mₑ": 2.0, "effective_density_of_valence_states_at_300_K_per_cm3": 7.2e+19, "valence_top_at": "Γ", "distance_to_the_next_valence_band_eV": 0.25}, "structure": {"cell": {"a": 5.001, "b": 7.412, "c": 8.737}, "sites": [["Fr", "2a", 0, 0, 0], ["Rb", "2a", 0, 0, 0.4766], ["S", "4d", 0, 0.3571, 0.7515]], "relaxed_in": "r²SCAN+rVV10", "starting_structure": "a guess, made by putting other elements into another crystal's structure, with its cell estimated from like compounds, by learned potentials and a fit to DFT's volumes"}, "ground_state": {"method": "r²SCAN+rVV10", "program": "dft", "energy_above_hull_meV_per_atom": 30, "magnetic_order": "none"}, "run_times": {"this_property": ["r²SCAN+rVV10 single point with band energies, 4 runs (4 atoms, 72 k-points): from 16 s (bands at 1 k-point) to 38 s (bands at 237 k-points) on 4 vCPUs (Intel Xeon), summing to 1.9 min.", "r²SCAN+rVV10 single point with band energies, 2 runs (4 atoms, 72 k-points, bands at 320 k-points): 15 to 16 s each on 16 vCPUs (Intel Xeon).", "BoltzTraP2, band interpolation and Boltzmann transport (4 atoms, 3 bands, 480 irreducible k-points): 7 s on 4 vCPUs (Intel Xeon).", "Together these used 16 vCPU-minutes."]}}